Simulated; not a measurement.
{"material": "P-3m1 Ge₂Sb₂Te₅(0001) on P-3m1 CaMg₂N₂(0001)", "family": "junctions of semiconductors and insulators", "design": {"substrate": "CaMg2N2", "film": "Ge2Sb2Te5", "fit": 1}, "method": "One abrupt interface between two stoichiometric slabs in vacuum, at 0 K, with the film strained to the substrate. Indices are on the axes of each space group's standard setting. Each crystal was relaxed beforehand in r²SCAN+rVV10 in VASP. The learned potential PET-MAD ranked its faces and endings, and with D3 chose the arrangement, and but for magnetic metals and some other magnets set the film's thinning and inner displacements and each slab's far face, which DFT holds as they are. r²SCAN+rVV10 in our DFT code (PAW, 480 eV, dipole correction) relaxed up to 6 Å on each side of the interface, and the same atoms of each slab alone, for up to three pairs of endings. The values are those of the pair with the highest work of separation less the cost of its two cuts, which is the potential's less what the bare slabs gain in DFT. Band edges are those of the unstrained bulk crystals in HSE06, plus any spin–orbit shift from r²SCAN in VASP, lined up by the atoms' potentials in each slab's middle, and followed to the interface along any field there.", "check_against_measurements": {"summary": "The valence offsets were compared with published measurements on 103 pairs, whatever face was measured, and the conduction offsets on 40, many of them derived from measured gaps. They were 0.91 and 0.93 eV off (root mean square). Half of the valence offsets were within 0.38 eV, but 19 missed by over 1 eV, and the worst by 3.9 eV. Sorted afterwards, those with a face that is said to be made neutral by a partly filled plane, or with a warning of a field, did no better than predicting no change, and those with a gap of over 6 eV were about 1.2 eV off. The work and the dipole are unchecked. About a fifth of the library was added after this comparison: most of its magnets, ordered alloys and semimetals, every crystal of over 24 atoms, and those with Pr, Nd or a noble gas.", "properties": {"valence offset": {"bar": "missed, with a mean error in a change of 0.92 eV, against a bar of 0.35 and 1.76 for predicting no change", "least_change_taken_as_resolved": "0.95 eV"}, "conduction offset": {"bar": "missed, with a mean error in a change of 0.70 eV, against a bar of 0.35 and 1.42 for predicting no change", "least_change_taken_as_resolved": "0.95 eV"}}}, "warnings": ["Spin–orbit coupling may close or invert Ge₂Sb₂Te₅'s gap, which these edges don't allow for, so they may be out by a few tenths of an eV.", "Ge₂Sb₂Te₅ is a small ordered cell, which stands for a crystal whose mixed atoms are usually disordered. Its gap and band edges may differ from a random one's by a few tenths of an eV.", "Nothing tests how far the two crystals would react in time, or whether this interface could be grown. Other faces, endings or oxygen contents can give very different values."], "substrate": {"formula": "CaMg2N2", "space_group": "P-3m1", "lattice_lengths_A": [3.523, 3.523, 6.041], "face": "(0001)", "cells_in_the_ending": 1, "outer_planes_before_relaxing": "Mg, N at 0.6 Å, Ca at 2.2 Å", "on_the_relaxed_bare_face": "each element's outermost atom lies at a depth of 0.0 Å for Mg, 0.6 Å for N and 2.2 Å for Ca", "hse06_gap_eV": 3.31, "r2scan_rvv10_gap_without_spin_orbit_coupling_eV": 2.78, "spin_orbit_coupling_included": false, "bare_ionisation_energy_eV": 3.78, "bare_electron_affinity_eV": 0.47}, "film": {"formula": "Ge2Sb2Te5", "space_group": "P-3m1", "lattice_lengths_A": [4.243, 4.243, 17.33], "face": "(0001)", "cells_in_the_ending": 1, "outer_planes_before_relaxing": "Te, Sb at 1.7 Å", "on_the_relaxed_bare_face": "each element's outermost atom lies at a depth of 0.0 Å for Te, 1.8 Å for Sb and 5.6 Å for Ge", "note": "The lattice lengths are the unstrained crystal's, and the bare levels the strained film's.", "hse06_gap_eV": 0.33, "r2scan_rvv10_gap_without_spin_orbit_coupling_eV": 0.37, "spin_orbit_coupling_included": true, "bare_ionisation_energy_eV": 4.45, "bare_electron_affinity_eV": 4.12}, "fit": "3 cells of Ge₂Sb₂Te₅(0001) on 4 of CaMg₂N₂(0001), with [01-10] along [11-20], in 43.0 Å² and 114 atoms; the film is strained by −4.1% and −4.1% in the plane and +4.2% along its normal", "values": {"valence_offset_eV": 0.14, "conduction_offset_eV": -2.83, "work_of_separation_J_per_m2": 0.5, "shortest_distance_across_A": 3.03, "interface_dipole_eV": 0.82, "alignment": "between types I and II, as the two valence edges are nearly level"}, "standard_errors": {}, "definitions": {"valence_offset_eV": "The film's valence edge less the substrate's.", "conduction_offset_eV": "The film's conduction edge less the substrate's.", "work_of_separation_J_per_m2": "The energy to part the interface into two relaxed slabs, with the film still strained.", "shortest_distance_across_A": "The shortest distance between an atom of the substrate and one of the film.", "interface_dipole_eV": "How far joining raises the film's levels against the substrate's, from where a common vacuum level puts them."}, "search": ["the learned potential PET-MAD, with D3's dispersion, relaxed 32 placings, and has a work of separation of 0.75 J/m² for this one", "CaMg₂N₂ ends, before relaxing and in one cell of its face, in Mg, N at 0.6 Å, Ca at 2.2 Å", "Ge₂Sb₂Te₅ ends, before relaxing and in one cell of its face, in Te, Sb at 1.7 Å"], "other_endings": [], "bonding": "shortest distance across 3.03 Å (Te–Mg, the film's atom first); contacts within 1.17 times their covalent radii and 0.7 Å of both atoms' shortest: Te–Mg 7.0 per nm² at 3.03–3.24 Å", "structure": {"cell_A": [[7.046, 0.0, 0.0], [-3.523, 6.102, 0.0], [0.0, 0.0, 67.2]], "symbols": "Mg N Ca N Mg Mg N Ca N Mg Mg N Ca N Mg Mg N Ca N Mg Mg N Ca N Mg Mg N Ca N Mg Mg N Ca N Mg Mg N Ca N Mg Mg N Ca N Mg Mg N Ca N Mg Mg N Ca N Mg Mg N Ca N Mg Te Sb Te Ge Te Ge Te Sb Te Te Sb Te Ge Te Ge Te Sb Te Te Sb Te Ge Te Ge Te Sb Te Te Sb Te Ge Te Ge Te Sb Te Te Sb Te Ge Te Ge Te Sb Te Te Sb Te Ge Te Ge Te Sb Te", "substrate_atoms": 60, "positions_from_the_learned_potential_A": [[1.76, 1.02, 7.52], [0.0, 2.04, 8.11], [0.01, 0.0, 9.71], [1.76, 1.02, 11.34], [0.0, 2.03, 11.88], [1.76, 1.02, 13.57], [-0.0, 2.03, 14.13], [0.0, 0.0, 15.75], [1.76, 1.02, 17.36], [-0.0, 2.03, 17.92], [1.76, 1.02, 19.63], [-0.0, 2.03, 20.13], [-3.52, 6.1, 21.81], [1.77, 1.02, 23.33], [-0.0, 2.03, 24.01], [0.0, 4.07, 7.52], [-1.76, 5.09, 8.11], [-1.75, 3.06, 9.71], [0.0, 4.07, 11.34], [-1.76, 5.09, 11.88], [-0.0, 4.07, 13.57], [-1.76, 5.09, 14.13], [-1.76, 3.05, 15.75], [-0.0, 4.07, 17.36], [-1.76, 5.09, 17.92], [-0.0, 4.07, 19.62], [-1.76, 5.08, 20.13], [5.28, 3.06, 21.8], [0.0, 4.06, 23.32], [-1.76, 5.09, 24.02], [5.28, 1.02, 7.52], [3.52, 2.04, 8.11], [3.53, 0.0, 9.71], [5.29, 1.02, 11.34], [3.52, 2.03, 11.88], [5.28, 1.02, 13.57], [3.52, 2.03, 14.13], [3.52, 0.0, 15.75], [5.28, 1.02, 17.36], [3.52, 2.03, 17.92], [5.28, 1.02, 19.63], [3.52, 2.04, 20.13], [0.0, 6.1, 21.81], [5.28, 1.01, 23.33], [3.52, 2.03, 24.01], [3.52, 4.07, 7.52], [1.76, 5.09, 8.11], [1.77, 3.06, 9.71], [3.52, 4.07, 11.34], [1.76, 5.09, 11.88], [3.52, 4.07, 13.57], [1.76, 5.09, 14.13], [1.76, 3.05, 15.75], [3.52, 4.07, 17.36], [1.76, 5.09, 17.92], [3.52, 4.07, 19.62], [1.76, 5.09, 20.13], [1.76, 3.05, 21.81], [3.52, 4.08, 23.33], [1.76, 5.09, 24.03], [2.38, 1.02, 59.68], [4.74, 1.02, 57.9], [0.03, 5.09, 55.79], [2.38, 1.02, 54.07], [4.73, 1.02, 52.28], [0.03, 5.08, 50.5], [2.38, 1.02, 48.77], [4.74, 1.02, 46.65], [0.04, 5.09, 44.87], [2.38, 1.01, 41.63], [4.73, 1.02, 39.85], [0.03, 5.08, 37.74], [2.38, 1.02, 36.01], [4.73, 1.02, 34.22], [0.03, 5.08, 32.44], [2.37, 1.03, 30.67], [4.71, 1.0, 28.57], [0.05, 5.1, 26.71], [-1.14, 3.05, 59.68], [1.21, 3.05, 57.9], [0.03, 1.02, 55.79], [-1.14, 3.05, 54.07], [1.21, 3.05, 52.28], [0.03, 1.02, 50.5], [-1.14, 3.05, 48.77], [1.21, 3.05, 46.65], [0.04, 1.02, 44.87], [-1.14, 3.05, 41.63], [1.21, 3.05, 39.85], [0.03, 1.02, 37.74], [-1.14, 3.05, 36.01], [1.21, 3.05, 34.22], [0.03, 1.02, 32.44], [-1.15, 3.04, 30.67], [1.2, 3.04, 28.58], [0.03, 0.99, 26.82], [2.38, 5.08, 59.68], [-2.31, 5.09, 57.9], [3.56, 3.05, 55.79], [2.38, 5.08, 54.07], [-2.32, 5.08, 52.28], [3.56, 3.05, 50.5], [2.38, 5.09, 48.77], [-2.31, 5.09, 46.65], [3.56, 3.05, 44.87], [2.38, 5.08, 41.63], [-2.32, 5.08, 39.85], [3.55, 3.05, 37.74], [2.38, 5.08, 36.01], [-2.32, 5.08, 34.22], [3.56, 3.05, 32.44], [2.41, 5.08, 30.67], [-2.28, 5.08, 28.72], [3.57, 3.05, 26.82]], "relaxed_positions_A": [[1.76, 1.02, 7.52], [0.0, 2.04, 8.11], [0.01, 0.0, 9.71], [1.76, 1.02, 11.34], [0.0, 2.03, 11.88], [1.76, 1.02, 13.57], [0.0, 2.03, 14.13], [0.0, 0.0, 15.75], [1.76, 1.02, 17.36], [0.0, 2.03, 17.92], [1.76, 1.02, 19.62], [-0.0, 2.03, 20.17], [-3.52, 6.1, 21.8], [1.76, 1.02, 23.34], [-0.0, 2.03, 24.0], [0.0, 4.07, 7.52], [-1.76, 5.09, 8.11], [-1.75, 3.06, 9.71], [0.0, 4.07, 11.34], [-1.76, 5.09, 11.88], [0.0, 4.07, 13.57], [-1.76, 5.09, 14.13], [-1.76, 3.05, 15.75], [0.0, 4.07, 17.36], [-1.76, 5.09, 17.92], [-0.0, 4.07, 19.62], [-1.76, 5.08, 20.17], [5.28, 3.05, 21.8], [-0.0, 4.06, 23.35], [-1.77, 5.09, 24.01], [5.28, 1.02, 7.52], [3.52, 2.04, 8.11], [3.53, 0.0, 9.71], [5.29, 1.02, 11.34], [3.52, 2.03, 11.88], [5.28, 1.02, 13.57], [3.52, 2.03, 14.13], [3.52, 0.0, 15.75], [5.28, 1.02, 17.36], [3.52, 2.03, 17.92], [5.28, 1.02, 19.62], [3.52, 2.03, 20.17], [-0.0, 6.1, 21.8], [5.28, 1.02, 23.35], [3.52, 2.02, 24.0], [3.52, 4.07, 7.52], [1.76, 5.09, 8.11], [1.77, 3.06, 9.71], [3.52, 4.07, 11.34], [1.76, 5.09, 11.88], [3.52, 4.07, 13.57], [1.76, 5.09, 14.13], [1.76, 3.05, 15.75], [3.52, 4.07, 17.36], [1.76, 5.09, 17.92], [3.52, 4.07, 19.62], [1.76, 5.09, 20.17], [1.76, 3.05, 21.8], [3.52, 4.08, 23.35], [1.76, 5.09, 24.01], [2.4, 1.01, 59.71], [4.75, 1.02, 57.93], [0.05, 5.08, 55.82], [2.4, 1.01, 54.1], [4.75, 1.01, 52.31], [0.05, 5.08, 50.53], [2.4, 1.01, 48.8], [4.75, 1.02, 46.68], [0.06, 5.08, 44.9], [2.4, 1.01, 41.66], [4.75, 1.01, 39.88], [0.05, 5.08, 37.77], [2.4, 1.01, 36.04], [4.75, 1.01, 34.25], [0.05, 5.08, 32.47], [2.39, 1.03, 30.71], [4.72, 1.01, 28.61], [0.06, 5.1, 26.76], [-1.12, 3.05, 59.71], [1.23, 3.05, 57.93], [0.05, 1.01, 55.82], [-1.12, 3.05, 54.1], [1.23, 3.05, 52.31], [0.05, 1.01, 50.53], [-1.12, 3.05, 48.8], [1.23, 3.05, 46.68], [0.06, 1.01, 44.9], [-1.12, 3.05, 41.66], [1.22, 3.05, 39.88], [0.05, 1.01, 37.77], [-1.12, 3.05, 36.04], [1.23, 3.05, 34.25], [0.05, 1.01, 32.47], [-1.12, 3.05, 30.73], [1.21, 3.04, 28.6], [0.04, 0.99, 26.86], [2.4, 5.08, 59.71], [-2.29, 5.09, 57.93], [3.57, 3.05, 55.82], [2.4, 5.08, 54.1], [-2.3, 5.08, 52.31], [3.58, 3.05, 50.53], [2.4, 5.08, 48.8], [-2.29, 5.08, 46.68], [3.58, 3.05, 44.9], [2.4, 5.08, 41.66], [-2.3, 5.08, 39.88], [3.57, 3.05, 37.77], [2.4, 5.08, 36.04], [-2.3, 5.08, 34.25], [3.58, 3.05, 32.47], [2.41, 5.08, 30.74], [-2.27, 5.09, 28.75], [3.59, 3.06, 26.85]], "largest_force_eV_per_A": 0.017}, "run_times": ["structure search with the learned potential PET-MAD and D3 (114 atoms): 126 s on 16 vCPUs (AMD EPYC).", "r²SCAN+rVV10 potentials and edges of a bulk crystal in our DFT code, 2 runs (5 to 9 atoms): 5 to 9 s each on 16 vCPUs (AMD EPYC).", "HSE06 band edges of a bulk crystal in our DFT code, 2 runs (5 to 9 atoms): 5 to 17 s each on 16 vCPUs (AMD EPYC).", "r²SCAN+rVV10 relaxation of a slab in our DFT code, 3 runs (54 to 114 atoms): 64 to 1,032 s each on 16 vCPUs (AMD EPYC, Intel Xeon).", "r²SCAN+rVV10 single point of a slab in our DFT code, 3 runs (54 to 114 atoms): 31 to 336 s each on 16 vCPUs (AMD EPYC)."]}